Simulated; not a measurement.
{"material": "amorphous As₁₉Ge₁₁S₅₀.₄Se₁₉.₆", "family": "chalcogenide glasses", "design": {"Ge": 11, "As": 19, "Sb": 0, "Si": 0, "Ga": 0, "chalcogens": {"S": 72, "Se": 28}}, "nominal_atomic_percent": {"As": 19, "Ge": 11, "S": 50.4, "Se": 19.6}, "method": "One small cell of this glass, which a learned potential quenched from the melt. r²SCAN-D3 in the DFT code relaxed the atoms without spin, in a cell whose volume the potential had set, and HSE06 was run on the result. A gap lies between a cell's highest filled and lowest empty levels at Γ. The gap without tail states leaves about four orbitals per hundred atoms out of each band. The formation energy is from the elements' crystals, with no correction. The quench is many orders of magnitude faster than any real melt's, and the glass has no hydrogen or pores, so a deposited film may be denser or lighter. This composition may crystallise or unmix when it is really melted. In tests r²SCAN-D3 lowered the potential's resting cells by 20 to 75 meV/atom, so the potential's structures are approximate.", "check_against_measurements": "None of these values has been checked against measurements.", "atoms_in_the_cell": {"As": 16, "Ge": 9, "S": 41, "Se": 16}, "shows_crystalline_order": false, "formation_energy_ev_per_atom": -0.114, "r2scan_gap_ev": 1.631, "r2scan_gap_without_tail_states_ev": 2.193, "hse06_gap_ev": 2.222, "hse06_gap_without_tail_states_ev": 2.84, "relaxation": {"converged": true, "steps": 15, "energy_change_ev": -1.474, "largest_force_left_ev_per_angstrom": 0.048}, "structure_from_the_learned_potential": {"cubic_cell_side_angstrom": 13.437, "positions_angstrom": {"As": [[6.316, 12.1, 3.343], [3.112, 12.1, 2.93], [1.625, 9.181, 7.371], [6.209, 4.411, 6.956], [13.134, 2.938, 4.091], [8.382, 1.019, 10.731], [9.159, 0.693, 7.011], [9.594, 7.697, 7.205], [0.838, 9.028, 11.95], [12.597, 6.239, 13.346], [5.261, 9.956, 12.2], [3.075, 8.896, 1.075], [11.782, 8.84, 7.727], [3.966, 13.229, 11.876], [8.344, 8.561, 12.788], [2.479, 5.057, 3.242]], "Ge": [[5.859, 2.569, 12.431], [8.83, 1.111, 3.566], [3.525, 8.446, 4.539], [13.143, 12.005, 7.248], [4.956, 3.744, 2.01], [7.203, 5.406, 0.129], [6.759, 7.891, 5.343], [10.506, 12.055, 9.368], [4.457, 7.336, 7.613]], "S": [[6.84, 5.685, 5.153], [1.917, 3.301, 11.814], [5.415, 5.641, 8.677], [1.759, 4.021, 9.911], [7.034, 0.999, 6.25], [8.673, 12.18, 8.082], [10.942, 3.598, 3.846], [1.181, 11.024, 8.606], [12.617, 6.211, 5.272], [9.809, 2.671, 10.01], [10.272, 2.359, 2.36], [4.908, 11.609, 1.624], [3.351, 6.616, 5.82], [11.703, 10.572, 6.278], [4.574, 1.985, 0.722], [3.75, 5.509, 1.386], [4.704, 11.496, 10.62], [5.654, 8.282, 10.673], [4.999, 1.434, 10.703], [1.891, 8.36, 2.969], [7.393, 2.381, 4.753], [12.043, 0.024, 8.523], [7.961, 1.862, 12.788], [7.624, 7.794, 10.734], [5.765, 4.757, 11.992], [0.296, 4.558, 5.644], [2.968, 8.293, 8.962], [9.305, 5.238, 12.722], [6.781, 7.547, 0.65], [7.607, 0.008, 2.071], [8.411, 4.148, 9.672], [6.094, 8.792, 7.249], [0.807, 1.574, 11.876], [12.296, 8.438, 12.909], [3.871, 3.378, 3.936], [8.424, 4.274, 7.619], [7.133, 4.209, 2.041], [7.369, 10.611, 12.629], [2.069, 0.347, 1.761], [5.536, 8.571, 3.582], [0.073, 13.412, 1.984]], "Se": [[8.962, 8.788, 5.167], [2.289, 7.331, 12.849], [1.809, 13.416, 10.717], [0.752, 13.25, 5.511], [10.43, 6.021, 0.995], [10.06, 12.932, 11.511], [1.617, 10.608, 0.173], [10.059, 13.142, 4.989], [4.566, 0.042, 4.271], [0.482, 5.882, 10.026], [0.627, 3.954, 2.117], [11.092, 9.8, 9.815], [3.152, 10.347, 5.888], [13.246, 12.046, 3.713], [11.966, 5.329, 11.184], [10.679, 5.697, 6.299]]}}, "structure_relaxed_by_dft": {"cubic_cell_side_angstrom": 13.437, "positions_angstrom": {"As": [[6.438, 12.046, 3.243], [3.196, 12.201, 2.962], [1.602, 9.155, 7.27], [6.039, 4.258, 7.077], [13.306, 2.947, 3.886], [8.227, 0.801, 10.768], [9.373, 0.408, 6.952], [9.741, 7.52, 7.329], [0.758, 9.105, 12.105], [12.545, 6.276, 12.96], [5.218, 10.151, 11.932], [3.3, 8.905, 0.938], [11.824, 8.778, 7.972], [4.066, 13.336, 11.582], [8.392, 8.539, 12.556], [2.489, 5.166, 3.221]], "Ge": [[5.912, 2.617, 12.429], [8.935, 0.906, 3.546], [3.591, 8.592, 4.54], [13.042, 11.916, 7.321], [4.945, 3.779, 2.01], [7.278, 5.501, 0.258], [6.79, 7.749, 5.536], [10.464, 11.971, 9.591], [4.265, 7.246, 7.703]], "S": [[6.426, 5.546, 5.278], [2.125, 3.662, 10.969], [4.658, 5.27, 8.584], [1.006, 4.3, 9.343], [7.259, 1.029, 6.416], [8.692, 12.102, 8.229], [11.084, 3.406, 3.871], [1.106, 10.917, 8.608], [12.738, 6.127, 5.504], [9.612, 2.369, 9.752], [10.352, 2.189, 2.372], [4.925, 11.71, 1.556], [3.142, 6.801, 5.814], [11.642, 10.412, 6.441], [4.588, 2.04, 0.68], [3.83, 5.609, 1.44], [4.96, 11.721, 10.261], [5.532, 8.123, 10.897], [5.059, 1.719, 10.585], [2.107, 8.421, 2.876], [7.92, 2.352, 4.985], [12.076, 13.288, 8.773], [7.983, 1.869, 12.738], [7.521, 7.899, 10.561], [5.808, 4.834, 12.158], [0.326, 4.379, 5.651], [2.861, 8.357, 9.003], [9.259, 5.178, 12.733], [6.951, 7.658, 0.655], [7.545, 0.157, 2.002], [8.381, 4.022, 9.805], [6.08, 8.507, 7.482], [1.273, 1.968, 11.717], [12.42, 8.49, 13.409], [3.82, 3.365, 3.866], [8.126, 4.741, 7.92], [7.139, 4.245, 2.1], [7.371, 10.561, 12.493], [2.101, 0.516, 1.972], [5.682, 8.61, 3.768], [0.109, 13.284, 2.135]], "Se": [[8.996, 8.531, 5.253], [2.309, 7.381, 12.766], [1.922, 0.232, 10.488], [0.357, 13.365, 5.641], [10.736, 5.497, 0.935], [10.082, 12.999, 11.672], [1.859, 10.682, 0.146], [9.73, 12.584, 4.866], [4.746, 13.322, 4.432], [0.184, 6.286, 9.787], [0.624, 4.207, 1.973], [10.947, 9.722, 10.057], [3.163, 10.441, 5.941], [13.42, 11.886, 3.754], [11.483, 6.019, 10.765], [10.837, 5.526, 6.625]]}}, "run_times": ["a learned potential's quench at 0.5 K/ps in LAMMPS, 4 melts to a run, 4 runs (399 to 401 atoms): 4,960 to 7,932 s each on 4 vCPUs (AMD EPYC).", "a learned potential's quench of 6 small cells in LAMMPS (82 atoms): 282 s on 4 vCPUs (AMD EPYC).", "r²SCAN-D3 relaxation, 6 runs (79 to 83 atoms): 92 to 300 s each on 16 vCPUs (AMD EPYC, Intel Xeon).", "r²SCAN-D3 single point, 6 runs (79 to 83 atoms): 6 to 16 s each on 16 vCPUs (AMD EPYC, Intel Xeon).", "HSE06 single point, 6 runs (79 to 83 atoms): 23 to 53 s each on 16 vCPUs (AMD EPYC, Intel Xeon)."]}